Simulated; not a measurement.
{"formula": "Ba4Si2Te5Se3", "space_group": "P1", "property": "band gap", "method": {"name": "HSE06, without phonons or spin–orbit coupling, but for the values that name the coupling", "program": "dft", "known_error": "In our tests on 150 semiconductors to which it gave 1 to 4 eV, HSE06 missed the measured gap by 0.3 eV on average, and was up to about 1 eV too narrow in ionic ones."}, "notes": ["The change that spin–orbit coupling makes to the gap is from HSE06 made self-consistent with it.", "In our tests on 16 gaps under 4 eV, HSE06 with the coupling was 0.2 eV narrower than measured on average, and it can be 1 eV narrower in an ionic crystal.", "Coordinates of k are in the reciprocal axes of the conventional cell."], "structure": {"cell": {"a": 7.277, "b": 7.364, "c": 9.447, "alpha": 71.27, "beta": 89.91, "gamma": 89.97}, "sites": [["Ba", "1a", 0, 0, 0], ["Ba", "1a", 0.0003, 0.9572, 0.5092], ["Ba", "1a", 0.4804, 0.4639, 0.3772], ["Ba", "1a", 0.4864, 0.4251, 0.9035], ["Si", "1a", 0.487, 0.0049, 0.7416], ["Si", "1a", 0.9902, 0.4149, 0.1545], ["Te", "1a", 0.4928, 0.8086, 0.5677], ["Te", "1a", 0.494, 0.8429, 0.0202], ["Te", "1a", 0.754, 0.2279, 0.6791], ["Te", "1a", 0.9918, 0.6124, 0.3273], ["Te", "1a", 0.9946, 0.5866, 0.8785], ["Se", "1a", 0.2387, 0.216, 0.2095], ["Se", "1a", 0.2412, 0.2033, 0.6866], ["Se", "1a", 0.7433, 0.2169, 0.2097]], "relaxed_in": "r²SCAN+rVV10", "starting_structure": "a guess, made by putting other elements into another crystal's structure, and relaxing or resizing it with learned potentials"}, "values": {"band_gap_eV": 2.18, "gap_type": "direct", "valence_top_at": "Γ", "conduction_bottom_at": "Γ", "least_direct_gap_eV": 2.18, "band_gap_with_spin_orbit_eV": 2.02, "gap_type_with_spin_orbit": "indirect, but nearly direct", "least_direct_gap_with_spin_orbit_eV": 2.03}, "ground_state": {"method": "r²SCAN+rVV10", "program": "dft", "energy_above_hull_meV_per_atom": 7, "band_gap_eV": 1.77, "band_gap_with_spin_orbit_eV": 1.63, "magnetic_order": "none"}, "notes_on_the_results": {"notes": ["The conduction bands are as low at a point near k = (0, −0.21, 0.05), to within 0.01 eV."]}, "run_times": {"this_property": ["HSE06 single point with band energies (14 atoms, 24 k-points, bands at 4 k-points): 46 s on 32 vCPUs (AMD EPYC).", "HSE06 single point with band energies (14 atoms, 12 k-points, bands at 2 k-points): 31 s on 16 vCPUs (AMD EPYC).", "HSE06+SOC single point with band energies (14 atoms, 12 k-points, bands at 2 k-points): 4.1 min on 32 vCPUs (AMD EPYC).", "Together these used 2.7 vCPU-hours."]}}